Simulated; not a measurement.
{"material": "R3m NiS(02-21) on Fd-3m Ge(110)", "family": "metals on semiconductors and insulators", "design": {"substrate": "Ge", "film": "NiS", "fit": 1}, "method": "One abrupt interface between two stoichiometric slabs in vacuum, at 0 K, with the film strained to the substrate. Indices are on the axes of each space group's standard setting. Each crystal was relaxed beforehand in r²SCAN+rVV10 in VASP. The learned potential PET-MAD ranked its faces and endings, and with D3 chose the arrangement, and but for magnetic metals and some other magnets set the film's thinning and inner displacements and each slab's far face, which DFT holds as they are. r²SCAN+rVV10 in our DFT code (PAW, 480 eV, dipole correction) relaxed up to 6 Å on each side of the interface, and the same atoms of each slab alone, for up to three pairs of endings. The values are those of the pair with the highest work of separation less the cost of its two cuts, which is the potential's less what the bare slabs gain in DFT. Band edges are those of the unstrained bulk crystals in HSE06, plus any spin–orbit shift from r²SCAN in VASP, lined up by the atoms' potentials in each slab's middle, and followed to the interface along any field there.", "check_against_measurements": {"summary": "The barriers were compared with published measurements on 249 pairs, whatever face was measured and with a pair's two barriers related by its measured gap, and were 0.45 eV off for electrons and 0.53 for holes (root mean square), with the largest misses on wide gaps. Their differences between two substrates under one metal beat predicting none, though for electrons only narrowly without the gaps of over 5 eV, but those between two metals on one substrate didn't: they were 0.44 eV off against 0.38, though 70% of those measured at 0.2 eV or more had the right sign. The works were compared with those of 62 pairs, mostly from liquid drops on ceramics or glass and then raised by 28% (the median by which the solid metals' calculated surface energies exceed their liquids' measured surface tensions), and were 0.76 J/m² too high on average, most of all on nitrides, SiC and diamond, and their differences were worse than predicting none (1.04 against 0.54 J/m²). The dipole is unchecked. Where two metals' barriers were calculated to differ by 0.65 eV or more, the measured difference was typically a third of that, so a ranking of metals is the calculation's, and may not hold in real contacts. The 25 electron barriers that were calculated at 0.6 eV or less, with 1.5 eV or more for holes, were 0.5 eV too low on average. About a fifth of the library was added after this comparison: most of its magnets, ordered alloys and semimetals, every crystal of over 24 atoms, and those with Pr, Nd or a noble gas. Eleven electron barriers with those metals, seven of them Cr's, were then 0.77 eV off, or 0.43 without Cr on BN, which was 2.2 eV too low. Three more were stopped unfinished.", "properties": {"electron barrier": {"bar": "missed, with an error in a change of substrate of 0.63 eV, against a bar of 0.40 and 1.31 for predicting no change", "least_change_taken_as_resolved": "0.65 eV"}, "hole barrier": {"bar": "missed, with an error in a change of substrate of 0.80 eV, against a bar of 0.40 and 1.71 for predicting no change", "least_change_taken_as_resolved": "0.8 eV"}}, "failed": {"a barrier's change between two metals on one substrate": "an error of 0.44 eV, against a bar of 0.40 and 0.38 for predicting no change", "work of separation": "an error in a change of 1.04 J/m², against a bar of 0.45 and 0.54 for predicting no change"}}, "known_limit": "Against measurements of liquid metals on crystals with a gap, this method's works of separation did worse than predicting no change. They are those of ideal, clean faces, and can be many times the measured ones, above all on diamond, SiC and nitrides. Our DFT code often warns that a k-mesh, which is shifted off Γ, lacks the crystal's symmetry. For 107 bulk crystals with that warning, the HSE06 gaps were within 0.1 eV of VASP's. Its effect on the slabs is untested.", "warnings": ["Nothing tests how far the two crystals would react in time, or whether this interface could be grown. Other faces, endings or oxygen contents can give very different values."], "caution": "Some of these results are doubtful; see the notes after them.", "substrate": {"formula": "Ge", "space_group": "Fd-3m", "lattice_lengths_A": [5.658, 5.658, 5.658], "face": "(110)", "cells_in_the_ending": 1, "outer_planes_before_relaxing": "Ge₂, Ge₂ at 2.0 Å", "hse06_gap_eV": 0.67, "r2scan_rvv10_gap_without_spin_orbit_coupling_eV": 0.44, "spin_orbit_coupling_included": true, "bare_ionisation_energy_eV": 4.55, "bare_electron_affinity_eV": 3.88}, "film": {"formula": "NiS", "space_group": "R3m", "lattice_lengths_A": [9.471, 9.471, 3.118], "face": "(02-21)", "cells_in_the_ending": 1, "outer_planes_before_relaxing": "Ni, S₂ at 0.9 Å, Ni₂ at 1.2 Å, S at 1.7 Å", "on_the_relaxed_bare_face": "each element's outermost atom lies at a depth of 0.0 Å for S and 0.6 Å for Ni", "note": "The lattice lengths are the unstrained crystal's, and the bare levels the strained film's.", "bare_work_function_eV": 5.31}, "fit": "2 cells of NiS(02-21) on 3 of Ge(110), with [01-1-4] along [1-1-2], in 67.9 Å² and 132 atoms; the film is strained by +3.5% and +0.9% in the plane and −1.5% along its normal", "values": {"electron_barrier_eV": 0.74, "hole_barrier_eV": -0.07, "work_of_separation_J_per_m2": 1.86, "shortest_distance_across_A": 2.31, "interface_dipole_eV": 0.7}, "standard_errors": {"electron_barrier_eV": 0.2, "hole_barrier_eV": 0.2, "interface_dipole_eV": 0.2}, "definitions": {"electron_barrier_eV": "The substrate's conduction edge less the Fermi level.", "hole_barrier_eV": "The Fermi level less the substrate's valence edge.", "work_of_separation_J_per_m2": "The energy to part the interface into two relaxed slabs, with the film still strained.", "shortest_distance_across_A": "The shortest distance between an atom of the substrate and one of the film.", "interface_dipole_eV": "How far joining raises the film's levels against the substrate's, from where a common vacuum level puts them.", "standard_errors": "Rough allowances for tied endings, a field in a slab, charge in r²SCAN's bands or a semimetal's gap on the k-mesh. They aren't statistical, and leave out the method's own error."}, "search": ["the learned potential PET-MAD, with D3's dispersion, relaxed 32 placings, and has a work of separation of 1.69 J/m² for this one", "Ge ends, before relaxing and in one cell of its face, in Ge₂, Ge₂ at 2.0 Å", "NiS ends, before relaxing and in one cell of its face, in Ni, S₂ at 0.9 Å, Ni₂ at 1.2 Å, S at 1.7 Å", "the far face of Ge, away from the interface, is capped with hydrogen, which the count of atoms includes"], "other_endings": [], "bonding": "shortest distance across 2.31 Å (S–Ge, the film's atom first); contacts within 1.17 times their covalent radii and 0.7 Å of both atoms' shortest: S–Ge 2.9 per nm² at 2.31–2.32 Å, Ni–Ge 5.9 per nm² at 2.32–2.42 Å", "structure": {"cell_A": [[4.001, 5.658, 0.0], [-8.002, 5.658, 0.0], [0.0, 0.0, 48.0]], "symbols": "Ge Ge Ge Ge Ge Ge Ge Ge Ge Ge Ge Ge Ge Ge Ge Ge Ge Ge Ge Ge Ge Ge H H Ge Ge Ge Ge Ge Ge Ge Ge Ge Ge Ge Ge Ge Ge Ge Ge Ge Ge Ge Ge Ge Ge H H Ge Ge Ge Ge Ge Ge Ge Ge Ge Ge Ge Ge Ge Ge Ge Ge Ge Ge Ge Ge Ge Ge H H S Ni Ni S S Ni S Ni Ni S S Ni S Ni Ni S S Ni S Ni Ni S S Ni S Ni Ni S S Ni S Ni Ni S S Ni S Ni Ni S S Ni S Ni Ni S S Ni S Ni Ni S S Ni S Ni Ni S S Ni", "substrate_atoms": 72, "positions_from_the_learned_potential_A": [[-2.0, 9.89, 8.33], [-4.0, 8.51, 8.33], [-4.0, 7.08, 10.3], [-2.0, 5.66, 10.3], [-6.0, 4.25, 12.3], [-4.0, 8.49, 12.3], [-4.0, 7.07, 14.3], [-6.0, 5.66, 14.3], [-6.0, 4.24, 16.3], [-4.0, 8.49, 16.3], [-4.0, 7.07, 18.3], [-2.0, 5.66, 18.3], [-6.0, 4.24, 20.3], [-4.0, 8.49, 20.3], [-4.0, 7.07, 22.3], [-6.0, 5.66, 22.3], [-2.02, 9.89, 24.29], [-4.02, 8.5, 24.27], [-4.02, 6.96, 26.14], [-2.0, 5.62, 26.28], [-1.98, 9.75, 28.15], [-4.06, 8.45, 28.01], [-6.0, 5.14, 7.08], [-3.99, 7.6, 7.08], [2.0, 4.23, 8.33], [0.0, 2.85, 8.33], [0.0, 1.42, 10.3], [-6.0, 5.66, 10.3], [2.0, 4.25, 12.3], [0.0, 2.83, 12.3], [0.0, 1.41, 14.3], [2.0, 5.66, 14.3], [2.0, 4.24, 16.3], [0.0, 2.83, 16.3], [0.0, 1.41, 18.3], [-6.0, 5.66, 18.3], [2.0, 4.24, 20.3], [0.0, 2.83, 20.3], [0.0, 1.41, 22.3], [2.0, 5.66, 22.3], [2.0, 4.28, 24.32], [0.03, 2.81, 24.36], [0.02, 1.5, 26.47], [-6.04, 5.65, 26.27], [2.09, 4.35, 28.3], [0.03, 3.01, 28.49], [2.0, 5.14, 7.08], [0.01, 1.94, 7.08], [-2.0, 4.23, 8.33], [-4.0, 2.85, 8.33], [0.0, 7.08, 10.3], [2.0, 5.66, 10.3], [-2.0, 4.25, 12.3], [-4.0, 2.83, 12.3], [-0.0, 7.07, 14.3], [-2.0, 5.66, 14.3], [-2.0, 4.24, 16.3], [-4.0, 2.83, 16.3], [-0.0, 7.07, 18.3], [2.0, 5.66, 18.3], [-2.0, 4.24, 20.3], [-4.0, 2.83, 20.3], [-0.0, 7.07, 22.3], [-2.0, 5.66, 22.3], [-1.99, 4.21, 24.29], [-0.01, 8.46, 24.34], [-0.02, 7.07, 26.39], [2.03, 5.74, 26.31], [-2.12, 4.23, 28.3], [-0.03, 8.28, 28.58], [-2.0, 5.14, 7.08], [0.01, 7.6, 7.08], [2.11, 3.97, 40.92], [-5.76, 7.59, 40.29], [0.14, 3.41, 40.3], [-3.54, 7.39, 40.38], [-0.78, 5.43, 40.38], [3.09, 5.35, 39.51], [1.08, 2.51, 38.53], [-0.86, 5.98, 38.2], [-3.0, 7.49, 38.2], [1.43, 5.8, 37.88], [-3.94, 9.6, 37.87], [2.0, 3.81, 36.97], [0.03, 1.03, 36.22], [-3.95, 10.16, 35.71], [1.97, 5.98, 35.71], [0.34, 4.3, 35.43], [-5.0, 8.06, 35.43], [0.92, 2.29, 34.57], [3.0, 5.16, 33.77], [-5.02, 8.58, 33.27], [0.92, 4.47, 33.3], [-2.73, 8.38, 32.95], [0.1, 6.62, 32.95], [-0.23, 0.92, 32.24], [1.91, 3.62, 31.35], [0.1, 7.28, 30.78], [-2.14, 8.7, 30.86], [-1.67, 1.35, 30.56], [-6.75, 5.15, 30.05], [3.08, 5.06, 30.26], [-3.9, 3.97, 40.92], [0.24, 7.59, 40.29], [-1.86, 9.06, 40.3], [-1.54, 1.73, 40.38], [-6.78, 5.43, 40.38], [-2.91, 5.35, 39.51], [-0.92, 8.17, 38.53], [-6.86, 5.98, 38.2], [-1.0, 1.83, 38.2], [-4.57, 5.8, 37.88], [-1.94, 3.94, 37.87], [-4.0, 3.81, 36.97], [-1.97, 6.69, 36.22], [-1.95, 4.5, 35.71], [-4.03, 5.98, 35.71], [-5.66, 4.3, 35.43], [-3.0, 2.41, 35.43], [-1.08, 7.95, 34.55], [-3.02, 5.23, 33.77], [-3.02, 3.04, 33.3], [-5.14, 4.47, 33.29], [-0.73, 2.91, 33.02], [-6.12, 6.51, 32.95], [-1.94, 6.45, 32.21], [-4.1, 3.79, 31.37], [-6.0, 7.14, 30.85], [-0.19, 3.0, 30.85], [-3.89, 7.31, 29.99], [-0.99, 5.21, 30.53], [-3.07, 5.32, 30.18]], "relaxed_positions_A": [[-2.0, 9.89, 8.33], [-4.0, 8.51, 8.33], [-4.0, 7.08, 10.3], [-2.0, 5.66, 10.3], [-6.0, 4.25, 12.3], [-4.0, 8.49, 12.3], [-4.0, 7.07, 14.3], [-6.0, 5.66, 14.3], [-6.0, 4.24, 16.3], [-4.0, 8.49, 16.3], [-4.0, 7.07, 18.3], [-2.0, 5.66, 18.3], [-6.0, 4.24, 20.3], [-4.0, 8.49, 20.3], [-4.0, 7.07, 22.3], [-6.0, 5.66, 22.3], [-2.01, 9.88, 24.28], [-4.02, 8.49, 24.26], [-4.01, 6.94, 26.12], [-1.99, 5.61, 26.27], [-1.99, 9.74, 28.13], [-4.05, 8.43, 27.99], [-6.0, 5.14, 7.08], [-3.99, 7.6, 7.08], [2.0, 4.23, 8.33], [0.0, 2.85, 8.33], [0.0, 1.42, 10.3], [-6.0, 5.66, 10.3], [2.0, 4.25, 12.3], [0.0, 2.83, 12.3], [0.0, 1.41, 14.3], [2.0, 5.66, 14.3], [2.0, 4.24, 16.3], [0.0, 2.83, 16.3], [0.0, 1.41, 18.3], [-6.0, 5.66, 18.3], [2.0, 4.24, 20.3], [0.0, 2.83, 20.3], [0.0, 1.41, 22.3], [2.0, 5.66, 22.3], [2.01, 4.27, 24.31], [0.04, 2.82, 24.34], [0.03, 1.5, 26.43], [-6.04, 5.64, 26.24], [2.11, 4.33, 28.27], [0.07, 2.98, 28.47], [2.0, 5.14, 7.08], [0.01, 1.94, 7.08], [-2.0, 4.23, 8.33], [-4.0, 2.85, 8.33], [0.0, 7.08, 10.3], [2.0, 5.66, 10.3], [-2.0, 4.25, 12.3], [-4.0, 2.83, 12.3], [0.0, 7.07, 14.3], [-2.0, 5.66, 14.3], [-2.0, 4.24, 16.3], [-4.0, 2.83, 16.3], [0.0, 7.07, 18.3], [2.0, 5.66, 18.3], [-2.0, 4.24, 20.3], [-4.0, 2.83, 20.3], [0.0, 7.07, 22.3], [-2.0, 5.66, 22.3], [-1.98, 4.2, 24.28], [-0.01, 8.46, 24.34], [-0.0, 7.05, 26.36], [2.05, 5.73, 26.29], [-2.08, 4.2, 28.27], [-0.03, 8.27, 28.54], [-2.0, 5.14, 7.08], [0.01, 7.6, 7.08], [2.13, 4.04, 40.92], [-5.74, 7.66, 40.29], [0.16, 3.49, 40.3], [-3.52, 7.47, 40.38], [-0.76, 5.51, 40.38], [3.11, 5.43, 39.51], [1.1, 2.59, 38.53], [-0.84, 6.06, 38.2], [-2.98, 7.57, 38.2], [1.45, 5.88, 37.88], [-3.92, 9.67, 37.88], [2.02, 3.88, 36.97], [0.05, 1.11, 36.23], [-3.93, 10.24, 35.72], [1.99, 6.05, 35.72], [0.36, 4.37, 35.44], [-4.98, 8.14, 35.43], [0.94, 2.36, 34.57], [3.01, 5.21, 33.73], [-5.03, 8.65, 33.25], [0.92, 4.52, 33.28], [-2.73, 8.43, 32.94], [0.08, 6.67, 32.94], [-0.23, 0.93, 32.19], [1.9, 3.63, 31.32], [0.05, 7.31, 30.77], [-2.14, 8.73, 30.85], [-1.72, 1.37, 30.52], [-6.8, 5.13, 30.04], [3.02, 5.08, 30.27], [-3.87, 4.04, 40.92], [0.26, 7.66, 40.29], [-1.84, 9.14, 40.3], [-1.52, 1.81, 40.38], [-6.76, 5.51, 40.38], [-2.89, 5.43, 39.51], [-0.9, 8.25, 38.53], [-6.84, 6.06, 38.2], [-0.98, 1.91, 38.2], [-4.55, 5.88, 37.88], [-1.92, 4.02, 37.88], [-3.98, 3.88, 36.97], [-1.95, 6.77, 36.23], [-1.93, 4.58, 35.72], [-4.01, 6.05, 35.72], [-5.64, 4.37, 35.44], [-2.98, 2.49, 35.43], [-1.06, 8.03, 34.56], [-3.03, 5.3, 33.73], [-3.01, 3.09, 33.29], [-5.12, 4.52, 33.27], [-0.72, 2.95, 33.01], [-6.12, 6.57, 32.93], [-1.97, 6.49, 32.16], [-4.11, 3.81, 31.35], [-6.09, 7.16, 30.78], [-0.2, 2.99, 30.83], [-3.96, 7.28, 29.99], [-1.01, 5.2, 30.51], [-3.06, 5.32, 30.15]], "largest_force_eV_per_A": 0.032}, "notes_on_the_results": {"warnings": ["Alone, the slab of Ge has states deep in its gap, as a face that isn't fully reconstructed does. Its bare levels, the dipole and the work may therefore be far from a real surface's, and so may the line-up where the crystals hardly bond.", "The Fermi level has reached r²SCAN's own valence band, whose carriers hold it back, so the barriers are less sure. The edges are read just behind the relaxed atoms.", "A negative barrier's size isn't reliable, since the edges were corrected after the charge had settled, and the k-mesh misses the band's extremum. It means that there is little or no barrier, and that the other is about the gap."]}, "run_times": ["structure search with the learned potential PET-MAD and D3 (132 atoms): 159 s on 16 vCPUs (Intel Xeon).", "r²SCAN+rVV10 potentials and edges of a bulk crystal in our DFT code (2 atoms): 3 s on 16 vCPUs (AMD EPYC).", "HSE06 band edges of a bulk crystal in our DFT code (2 atoms): 4 s on 16 vCPUs (AMD EPYC).", "r²SCAN+rVV10 relaxation of a slab in our DFT code, 3 runs (60 to 132 atoms): 46 to 295 s each on 16 vCPUs (AMD EPYC, Intel Xeon).", "r²SCAN+rVV10 single point of a slab in our DFT code (132 atoms): 332 s on 60 vCPUs (Intel Xeon).", "r²SCAN+rVV10 single point of a slab in our DFT code, 2 runs (60 to 72 atoms): 84 to 376 s each on 16 vCPUs (Intel Xeon)."]}